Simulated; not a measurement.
{"material": "P6₃/mmc Ti₂AlN(0001) on P2₁/c La₂SiO₅(010)", "family": "metals on semiconductors and insulators", "design": {"substrate": "La2SiO5", "film": "Ti2AlN", "fit": 1}, "method": "One abrupt interface between two stoichiometric slabs in vacuum, at 0 K, with the film strained to the substrate. Indices are on the axes of each space group's standard setting. Each crystal was relaxed beforehand in r²SCAN+rVV10 in VASP. The learned potential PET-MAD ranked its faces and endings, and with D3 chose the arrangement, and but for magnetic metals and some other magnets set the film's thinning and inner displacements and each slab's far face, which DFT holds as they are. r²SCAN+rVV10 in our DFT code (PAW, 480 eV, dipole correction) relaxed up to 6 Å on each side of the interface, and the same atoms of each slab alone, for up to three pairs of endings. The values are those of the pair with the highest work of separation less the cost of its two cuts, which is the potential's less what the bare slabs gain in DFT. Band edges are those of the unstrained bulk crystals in HSE06, plus any spin–orbit shift from r²SCAN in VASP, lined up by the atoms' potentials in each slab's middle, and followed to the interface along any field there.", "check_against_measurements": {"summary": "The barriers were compared with published measurements on 249 pairs, whatever face was measured and with a pair's two barriers related by its measured gap, and were 0.45 eV off for electrons and 0.53 for holes (root mean square), with the largest misses on wide gaps. Their differences between two substrates under one metal beat predicting none, though for electrons only narrowly without the gaps of over 5 eV, but those between two metals on one substrate didn't: they were 0.44 eV off against 0.38, though 70% of those measured at 0.2 eV or more had the right sign. The works were compared with those of 62 pairs, mostly from liquid drops on ceramics or glass and then raised by 28% (the median by which the solid metals' calculated surface energies exceed their liquids' measured surface tensions), and were 0.76 J/m² too high on average, most of all on nitrides, SiC and diamond, and their differences were worse than predicting none (1.04 against 0.54 J/m²). The dipole is unchecked. Where two metals' barriers were calculated to differ by 0.65 eV or more, the measured difference was typically a third of that, so a ranking of metals is the calculation's, and may not hold in real contacts. The 25 electron barriers that were calculated at 0.6 eV or less, with 1.5 eV or more for holes, were 0.5 eV too low on average. About a fifth of the library was added after this comparison: most of its magnets, ordered alloys and semimetals, every crystal of over 24 atoms, and those with Pr, Nd or a noble gas. Eleven electron barriers with those metals, seven of them Cr's, were then 0.77 eV off, or 0.43 without Cr on BN, which was 2.2 eV too low. Three more were stopped unfinished.", "properties": {"electron barrier": {"bar": "missed, with an error in a change of substrate of 0.63 eV, against a bar of 0.40 and 1.31 for predicting no change", "least_change_taken_as_resolved": "0.65 eV"}, "hole barrier": {"bar": "missed, with an error in a change of substrate of 0.80 eV, against a bar of 0.40 and 1.71 for predicting no change", "least_change_taken_as_resolved": "0.8 eV"}}, "failed": {"a barrier's change between two metals on one substrate": "an error of 0.44 eV, against a bar of 0.40 and 0.38 for predicting no change", "work of separation": "an error in a change of 1.04 J/m², against a bar of 0.45 and 0.54 for predicting no change"}}, "known_limit": "Against measurements of liquid metals on crystals with a gap, this method's works of separation did worse than predicting no change. They are those of ideal, clean faces, and can be many times the measured ones, above all on diamond, SiC and nitrides.", "warnings": ["Only those faces of La₂SiO₅ that have small cells were tried, so it may have one of lower energy.", "Nothing tests how far the two crystals would react in time, or whether this interface could be grown. Other faces, endings or oxygen contents can give very different values."], "caution": "Some of these results are doubtful; see the notes after them.", "substrate": {"formula": "La2SiO5", "space_group": "P2_1/c", "lattice_lengths_A": [9.279, 7.502, 7.012], "face": "(010)", "cells_in_the_ending": 1, "outer_planes_before_relaxing": "O, La₂O₂ at 0.8 Å, SiO at 1.3 Å, O at 1.6 Å", "on_the_relaxed_bare_face": "each element's outermost atom lies at a depth of 0.0 Å for O, 0.9 Å for La and 1.2 Å for Si", "hse06_gap_eV": 6.24, "r2scan_rvv10_gap_without_spin_orbit_coupling_eV": 5.07, "spin_orbit_coupling_included": true, "bare_ionisation_energy_eV": 6.88, "bare_electron_affinity_eV": 0.64}, "film": {"formula": "Ti2AlN", "space_group": "P6_3/mmc", "lattice_lengths_A": [2.975, 2.975, 13.605], "face": "(0001)", "cells_in_the_ending": 1, "outer_planes_before_relaxing": "Ti, N at 1.2 Å, Ti at 2.3 Å", "on_the_relaxed_bare_face": "each element's outermost atom lies at a depth of 0.0 Å for Ti, 1.1 Å for N and 4.4 Å for Al", "note": "The lattice lengths are the unstrained crystal's, and the bare levels the strained film's.", "bare_work_function_eV": 4.92}, "fit": "15 cells of Ti₂AlN(0001) on 2 of La₂SiO₅(010), with [11-20] along [100], in 123.3 Å² and 280 atoms; the film is strained by +4.3% and +2.8% in the plane and −1.8% along its normal", "values": {"electron_barrier_eV": 1.7, "hole_barrier_eV": 4.54, "work_of_separation_J_per_m2": 1.49, "shortest_distance_across_A": 2.03, "interface_dipole_eV": 2.58}, "standard_errors": {}, "definitions": {"electron_barrier_eV": "The substrate's conduction edge less the Fermi level.", "hole_barrier_eV": "The Fermi level less the substrate's valence edge.", "work_of_separation_J_per_m2": "The energy to part the interface into two relaxed slabs, with the film still strained.", "shortest_distance_across_A": "The shortest distance between an atom of the substrate and one of the film.", "interface_dipole_eV": "How far joining raises the film's levels against the substrate's, from where a common vacuum level puts them."}, "search": ["the learned potential PET-MAD, with D3's dispersion, relaxed 32 placings of 2 pairs of endings, and has a work of separation of 1.57 J/m² for this one", "La₂SiO₅ ends, before relaxing and in one cell of its face, in O, La₂O₂ at 0.8 Å, SiO at 1.3 Å, O at 1.6 Å", "Ti₂AlN ends, before relaxing and in one cell of its face, in Ti, N at 1.2 Å, Ti at 2.3 Å"], "other_endings": ["in the same DFT with Ti₂AlN ending in Al, Ti at 2.2 Å, which ranks 0.47 J/m² behind: electron barrier 2.06 eV, hole barrier 4.18 eV, dipole +1.31 eV and work of separation 1.03 J/m², with a bare work function of 4.00 eV for Ti₂AlN and Al–O nearest across (its joined cell's furthest atom, of O, moved 0.66 Å)"], "bonding": "shortest distance across 2.03 Å (Ti–O, the film's atom first); contacts within 1.17 times their covalent radii and 0.7 Å of both atoms' shortest: Ti–O 9.7 per nm² at 2.03–2.64 Å, Ti–La 4.1 per nm² at 2.76–3.91 Å", "structure": {"cell_A": [[-2.962, 8.794, 0.0], [-14.023, 0.0, 0.0], [0.0, 0.0, 44.8]], "symbols": "O La O O La Si O O O O Si La O O La O O La O O La Si O O O O Si La O O La O O La O O La Si O O O O Si La O O La O O La O O La Si O O O O Si La O O La O O La O O La Si O O O O Si La O O La O O La O O La Si O O O O Si La O O La O O La O O La Si O O O O Si La O O La O O La O O La Si O O O O Si La O O La O O La O O La Si O O O O Si La O O La O O La O O La Si O O O O Si La O O La O Al Ti N Ti Al Ti N Ti Al Ti N Ti Al Ti N Ti Al Ti N Ti Al Ti N Ti Al Ti N Ti Al Ti N Ti Al Ti N Ti Al Ti N Ti Al Ti N Ti Al Ti N Ti Al Ti N Ti Al Ti N Ti Al Ti N Ti Al Ti N Ti Al Ti N Ti Al Ti N Ti Al Ti N Ti Al Ti N Ti Al Ti N Ti Al Ti N Ti Al Ti N Ti Al Ti N Ti Al Ti N Ti Al Ti N Ti Al Ti N Ti Al Ti N Ti Al Ti N Ti Al Ti N Ti", "substrate_atoms": 160, "positions_from_the_learned_potential_A": [[-7.29, 3.74, 6.79], [-6.09, 5.48, 7.83], [-14.21, 1.08, 7.57], [-5.99, 7.81, 7.58], [-8.11, 8.63, 7.63], [-7.39, 2.65, 7.94], [-8.26, 6.3, 8.02], [-3.75, 5.42, 8.37], [-6.21, 3.13, 9.0], [-1.72, 2.62, 8.94], [-2.46, 6.11, 9.09], [-1.85, 0.14, 9.27], [-4.22, 0.94, 9.39], [-9.67, 7.7, 9.5], [-3.92, 3.39, 9.78], [-2.1, 5.21, 10.39], [-5.68, 5.25, 10.42], [-7.49, 3.4, 11.15], [-6.06, 7.77, 11.28], [-0.67, 1.0, 11.31], [-5.44, 0.08, 11.33], [-5.89, 6.2, 11.7], [-5.29, 2.57, 11.76], [-2.82, 3.19, 12.02], [-7.14, 5.59, 12.56], [-4.66, 6.22, 12.81], [-4.1, 2.63, 12.87], [-4.57, 8.69, 13.22], [-9.31, 7.8, 13.23], [-3.9, 1.05, 13.28], [-2.47, 5.37, 13.44], [-4.34, 3.58, 14.14], [-7.84, 3.58, 14.18], [-5.97, 5.37, 14.88], [-0.39, 1.05, 15.04], [-5.81, 7.8, 15.08], [-8.07, 8.69, 15.1], [-7.6, 2.63, 15.45], [-8.17, 6.22, 15.5], [-3.64, 5.59, 15.75], [-6.34, 3.2, 16.31], [-1.8, 2.58, 16.56], [-2.37, 6.17, 16.62], [-1.9, 0.1, 16.97], [-4.17, 0.99, 16.98], [-9.58, 7.74, 17.03], [-4.0, 3.42, 17.19], [-2.13, 5.21, 17.89], [-5.64, 5.21, 17.93], [-7.51, 3.42, 18.63], [-6.07, 7.74, 18.79], [-0.66, 0.99, 18.84], [-5.41, 0.1, 18.85], [-5.88, 6.17, 19.2], [-5.31, 2.58, 19.25], [-2.83, 3.2, 19.5], [-7.17, 5.64, 20.05], [-4.68, 6.23, 20.32], [-4.1, 2.61, 20.35], [-4.55, 8.72, 20.7], [-9.26, 7.77, 20.85], [-3.93, 1.05, 20.82], [-2.48, 5.37, 20.86], [-4.33, 3.6, 21.6], [-7.78, 3.5, 21.5], [-6.05, 5.37, 22.25], [-14.19, 1.08, 22.47], [-5.87, 7.82, 22.61], [-8.11, 8.57, 22.69], [-7.57, 2.61, 22.84], [-8.22, 6.1, 23.06], [-3.79, 5.63, 23.21], [-6.32, 3.28, 23.63], [-1.97, 2.47, 23.53], [-2.55, 6.09, 24.15], [-1.68, 0.13, 24.31], [-3.79, 0.3, 25.65], [-9.42, 7.62, 24.79], [-4.04, 3.26, 24.19], [-2.73, 5.12, 25.47], [-14.3, 3.74, 6.79], [-13.11, 5.48, 7.83], [-7.19, 1.08, 7.57], [-13.0, 7.81, 7.58], [-15.13, 8.63, 7.63], [-14.4, 2.65, 7.94], [-15.27, 6.3, 8.02], [-10.76, 5.42, 8.37], [-13.22, 3.13, 9.0], [-8.73, 2.62, 8.94], [-9.47, 6.11, 9.09], [-8.86, 0.14, 9.27], [-11.23, 0.94, 9.39], [-2.66, 7.7, 9.5], [-10.93, 3.39, 9.78], [-9.12, 5.21, 10.39], [-12.69, 5.25, 10.42], [-14.5, 3.4, 11.15], [-13.08, 7.77, 11.28], [-7.68, 1.0, 11.31], [-12.45, 0.08, 11.33], [-12.9, 6.2, 11.7], [-12.31, 2.57, 11.76], [-9.83, 3.19, 12.02], [-14.15, 5.59, 12.56], [-11.68, 6.22, 12.81], [-11.11, 2.63, 12.87], [-11.58, 8.69, 13.22], [-16.33, 7.8, 13.23], [-10.91, 1.05, 13.28], [-9.48, 5.37, 13.44], [-11.35, 3.58, 14.14], [-14.85, 3.58, 14.18], [-12.98, 5.37, 14.88], [-7.41, 1.05, 15.04], [-12.82, 7.8, 15.08], [-15.08, 8.69, 15.1], [-14.61, 2.63, 15.45], [-15.18, 6.22, 15.5], [-10.65, 5.59, 15.75], [-13.35, 3.2, 16.31], [-8.82, 2.58, 16.56], [-9.38, 6.17, 16.62], [-8.91, 0.1, 16.97], [-11.18, 0.99, 16.98], [-16.59, 7.74, 17.03], [-11.01, 3.42, 17.19], [-9.14, 5.21, 17.89], [-12.65, 5.21, 17.93], [-14.52, 3.42, 18.63], [-13.09, 7.74, 18.79], [-7.67, 0.99, 18.84], [-12.42, 0.1, 18.85], [-12.89, 6.17, 19.2], [-12.32, 2.58, 19.25], [-9.84, 3.2, 19.5], [-14.17, 5.67, 20.07], [-11.67, 6.24, 20.31], [-11.11, 2.62, 20.35], [-11.58, 8.74, 20.72], [-16.32, 7.75, 20.8], [-10.93, 1.08, 20.85], [-9.49, 5.36, 20.88], [-11.32, 3.64, 21.59], [-14.75, 3.53, 21.4], [-13.04, 5.41, 22.27], [-7.24, 1.02, 22.51], [-12.82, 7.81, 22.61], [-15.08, 8.57, 22.74], [-14.58, 2.66, 22.75], [-15.27, 6.03, 23.16], [-10.72, 5.63, 23.37], [-13.4, 3.39, 23.6], [-8.93, 2.48, 23.71], [-9.39, 6.08, 24.21], [-8.8, 0.07, 24.48], [-11.27, 0.86, 24.73], [-2.6, 7.63, 24.68], [-11.08, 3.2, 24.14], [-9.19, 5.07, 25.49], [-4.86, 3.2, 38.01], [-3.54, 2.01, 35.82], [-3.19, 3.77, 34.68], [-4.87, 3.19, 33.57], [-3.54, 2.01, 31.39], [-4.86, 3.18, 29.19], [-3.2, 3.75, 28.1], [-3.54, 1.88, 27.02], [-7.86, 3.78, 38.01], [-6.54, 2.6, 35.82], [-6.2, 4.36, 34.68], [-7.87, 3.77, 33.57], [-6.54, 2.59, 31.39], [-7.85, 3.77, 29.2], [-6.19, 4.35, 28.1], [-6.53, 2.58, 26.97], [-10.86, 4.37, 38.01], [-9.54, 3.19, 35.82], [-9.2, 4.95, 34.68], [-10.87, 4.36, 33.57], [-9.54, 3.18, 31.39], [-10.87, 4.37, 29.22], [-9.2, 4.96, 28.15], [-9.5, 3.25, 27.01], [-13.87, 4.95, 38.01], [-12.54, 3.77, 35.82], [-12.2, 5.53, 34.68], [-13.87, 4.94, 33.57], [-12.54, 3.77, 31.39], [-13.89, 4.96, 29.18], [-12.18, 5.54, 28.12], [-12.53, 3.79, 27.07], [-2.84, 5.54, 38.01], [-1.52, 4.36, 35.82], [-15.2, 6.12, 34.68], [-2.85, 5.53, 33.57], [-1.52, 4.35, 31.39], [-2.84, 5.55, 29.16], [-15.23, 6.14, 28.0], [-1.55, 4.32, 26.98], [-3.87, 0.26, 38.01], [-5.51, 7.88, 35.82], [-2.21, 0.84, 34.68], [-3.88, 0.26, 33.57], [-5.51, 7.87, 31.39], [-3.91, 0.23, 29.21], [-2.21, 0.83, 28.16], [-5.6, 7.91, 27.04], [-6.87, 0.85, 38.01], [-8.51, 8.46, 35.82], [-5.21, 1.43, 34.68], [-6.88, 0.84, 33.57], [-8.51, 8.46, 31.39], [-6.86, 0.82, 29.19], [-5.23, 1.41, 28.08], [-8.51, 8.51, 26.79], [-9.88, 1.44, 38.01], [-8.55, 0.26, 35.82], [-8.21, 2.02, 34.68], [-9.88, 1.43, 33.57], [-8.55, 0.25, 31.39], [-9.91, 1.43, 29.2], [-8.2, 2.06, 28.15], [-8.57, 0.3, 27.18], [-12.88, 2.02, 38.01], [-11.56, 0.84, 35.82], [-11.21, 2.6, 34.68], [-12.89, 2.01, 33.57], [-11.56, 0.84, 31.39], [-12.87, 1.99, 29.17], [-11.19, 2.62, 28.11], [-11.43, 0.92, 26.7], [-1.86, 2.61, 38.01], [-0.53, 1.43, 35.82], [-14.22, 3.19, 34.68], [-1.87, 2.6, 33.57], [-0.53, 1.42, 31.39], [-1.88, 2.61, 29.22], [-14.22, 3.2, 28.14], [-0.55, 1.46, 27.1], [-5.85, 6.13, 38.01], [-4.52, 4.95, 35.82], [-4.18, 6.71, 34.68], [-5.85, 6.12, 33.57], [-4.52, 4.94, 31.39], [-5.85, 6.12, 29.17], [-4.18, 6.72, 28.05], [-4.53, 4.91, 27.01], [-8.85, 6.71, 38.01], [-7.53, 5.53, 35.82], [-7.18, 7.29, 34.68], [-8.86, 6.7, 33.57], [-7.53, 5.53, 31.39], [-8.85, 6.72, 29.16], [-7.23, 7.27, 28.05], [-7.55, 5.45, 26.95], [-11.85, 7.3, 38.01], [-10.53, 6.12, 35.82], [-10.19, 7.88, 34.68], [-11.86, 7.29, 33.57], [-10.53, 6.11, 31.39], [-11.85, 7.29, 29.21], [-10.16, 7.85, 28.05], [-10.52, 6.07, 26.95], [-14.85, 7.89, 38.01], [-13.53, 6.7, 35.82], [-13.19, 8.46, 34.68], [-14.86, 7.88, 33.57], [-13.53, 6.7, 31.39], [-14.88, 7.88, 29.13], [-13.22, 8.46, 28.11], [-13.46, 6.71, 27.01], [-3.83, 8.47, 38.01], [-2.51, 7.29, 35.82], [-13.23, 0.26, 34.68], [-3.84, 8.46, 33.57], [-2.51, 7.28, 31.39], [-3.84, 8.44, 29.19], [-13.22, 0.26, 28.01], [-2.59, 7.37, 26.86]], "relaxed_positions_A": [[-7.29, 3.74, 6.79], [-6.09, 5.48, 7.83], [-14.21, 1.08, 7.57], [-5.99, 7.81, 7.58], [-8.11, 8.63, 7.63], [-7.39, 2.65, 7.94], [-8.26, 6.3, 8.02], [-3.75, 5.42, 8.37], [-6.21, 3.13, 9.0], [-1.72, 2.62, 8.94], [-2.46, 6.11, 9.09], [-1.85, 0.14, 9.27], [-4.22, 0.94, 9.39], [-9.67, 7.7, 9.5], [-3.92, 3.39, 9.78], [-2.1, 5.21, 10.39], [-5.68, 5.25, 10.42], [-7.49, 3.4, 11.15], [-6.06, 7.77, 11.28], [-0.67, 1.0, 11.31], [-5.44, 0.08, 11.33], [-5.89, 6.2, 11.7], [-5.29, 2.57, 11.76], [-2.82, 3.19, 12.02], [-7.14, 5.59, 12.56], [-4.66, 6.22, 12.81], [-4.1, 2.63, 12.87], [-4.57, 8.69, 13.22], [-9.31, 7.8, 13.23], [-3.9, 1.05, 13.28], [-2.47, 5.37, 13.44], [-4.34, 3.58, 14.14], [-7.84, 3.58, 14.18], [-5.97, 5.37, 14.88], [-0.39, 1.05, 15.04], [-5.81, 7.8, 15.08], [-8.07, 8.69, 15.1], [-7.6, 2.63, 15.45], [-8.17, 6.22, 15.5], [-3.64, 5.59, 15.75], [-6.34, 3.2, 16.31], [-1.8, 2.58, 16.56], [-2.37, 6.17, 16.62], [-1.9, 0.1, 16.97], [-4.17, 0.99, 16.98], [-9.58, 7.74, 17.03], [-4.0, 3.42, 17.19], [-2.13, 5.21, 17.89], [-5.64, 5.21, 17.93], [-7.51, 3.42, 18.63], [-6.07, 7.74, 18.79], [-0.66, 0.99, 18.84], [-5.41, 0.1, 18.85], [-5.88, 6.17, 19.2], [-5.31, 2.58, 19.25], [-2.83, 3.2, 19.5], [-7.16, 5.63, 20.04], [-4.67, 6.23, 20.31], [-4.09, 2.61, 20.36], [-4.55, 8.71, 20.72], [-9.26, 7.79, 20.81], [-3.93, 1.05, 20.82], [-2.48, 5.36, 20.88], [-4.32, 3.61, 21.6], [-7.76, 3.53, 21.47], [-6.04, 5.37, 22.3], [-14.19, 1.03, 22.42], [-5.86, 7.85, 22.61], [-8.11, 8.59, 22.67], [-7.58, 2.61, 22.8], [-8.2, 6.13, 23.04], [-3.74, 5.58, 23.21], [-6.29, 3.21, 23.59], [-2.01, 2.42, 23.39], [-2.53, 6.09, 24.15], [-1.7, 0.17, 24.35], [-3.83, 0.35, 25.69], [-9.43, 7.72, 24.67], [-4.0, 3.28, 24.19], [-2.68, 5.16, 25.51], [-14.3, 3.74, 6.79], [-13.11, 5.48, 7.83], [-7.19, 1.08, 7.57], [-13.0, 7.81, 7.58], [-15.13, 8.63, 7.63], [-14.4, 2.65, 7.94], [-15.27, 6.3, 8.02], [-10.76, 5.42, 8.37], [-13.22, 3.13, 9.0], [-8.73, 2.62, 8.94], [-9.47, 6.11, 9.09], [-8.86, 0.14, 9.27], [-11.23, 0.94, 9.39], [-2.66, 7.7, 9.5], [-10.93, 3.39, 9.78], [-9.12, 5.21, 10.39], [-12.69, 5.25, 10.42], [-14.5, 3.4, 11.15], [-13.08, 7.77, 11.28], [-7.68, 1.0, 11.31], [-12.45, 0.08, 11.33], [-12.9, 6.2, 11.7], [-12.31, 2.57, 11.76], [-9.83, 3.19, 12.02], [-14.15, 5.59, 12.56], [-11.68, 6.22, 12.81], [-11.11, 2.63, 12.87], [-11.58, 8.69, 13.22], [-16.33, 7.8, 13.23], [-10.91, 1.05, 13.28], [-9.48, 5.37, 13.44], [-11.35, 3.58, 14.14], [-14.85, 3.58, 14.18], [-12.98, 5.37, 14.88], [-7.41, 1.05, 15.04], [-12.82, 7.8, 15.08], [-15.08, 8.69, 15.1], [-14.61, 2.63, 15.45], [-15.18, 6.22, 15.5], [-10.65, 5.59, 15.75], [-13.35, 3.2, 16.31], [-8.82, 2.58, 16.56], [-9.38, 6.17, 16.62], [-8.91, 0.1, 16.97], [-11.18, 0.99, 16.98], [-16.59, 7.74, 17.03], [-11.01, 3.42, 17.19], [-9.14, 5.21, 17.89], [-12.65, 5.21, 17.93], [-14.52, 3.42, 18.63], [-13.09, 7.74, 18.79], [-7.67, 0.99, 18.84], [-12.42, 0.1, 18.85], [-12.89, 6.17, 19.2], [-12.32, 2.58, 19.25], [-9.84, 3.2, 19.5], [-14.17, 5.66, 20.06], [-11.66, 6.24, 20.3], [-11.11, 2.62, 20.37], [-11.59, 8.72, 20.73], [-16.31, 7.74, 20.76], [-10.93, 1.07, 20.85], [-9.49, 5.35, 20.94], [-11.31, 3.64, 21.6], [-14.74, 3.49, 21.31], [-13.03, 5.39, 22.32], [-7.28, 1.02, 22.47], [-12.82, 7.81, 22.61], [-15.07, 8.57, 22.77], [-14.58, 2.62, 22.65], [-15.28, 6.03, 23.13], [-10.67, 5.63, 23.33], [-13.41, 3.33, 23.52], [-8.96, 2.5, 23.65], [-9.38, 6.16, 24.19], [-8.82, 0.12, 24.44], [-11.22, 0.87, 24.69], [-2.64, 7.63, 24.65], [-11.12, 3.19, 24.24], [-9.15, 5.24, 25.52], [-4.85, 3.15, 38.09], [-3.53, 1.97, 35.9], [-3.19, 3.73, 34.76], [-4.86, 3.14, 33.65], [-3.53, 1.97, 31.47], [-4.85, 3.16, 29.25], [-3.18, 3.74, 28.12], [-3.53, 1.88, 27.07], [-7.85, 3.74, 38.09], [-6.53, 2.56, 35.9], [-6.19, 4.32, 34.76], [-7.86, 3.73, 33.65], [-6.53, 2.55, 31.47], [-7.84, 3.75, 29.29], [-6.18, 4.32, 28.13], [-6.56, 2.56, 27.06], [-10.86, 4.33, 38.09], [-9.53, 3.14, 35.9], [-9.19, 4.9, 34.76], [-10.86, 4.32, 33.65], [-9.53, 3.14, 31.47], [-10.85, 4.34, 29.3], [-9.18, 4.91, 28.18], [-9.51, 3.16, 27.11], [-13.86, 4.91, 38.09], [-12.53, 3.73, 35.9], [-12.19, 5.49, 34.76], [-13.87, 4.9, 33.65], [-12.53, 3.72, 31.47], [-13.88, 4.92, 29.26], [-12.19, 5.5, 28.18], [-12.52, 3.73, 27.13], [-2.84, 5.5, 38.09], [-1.51, 4.32, 35.9], [-15.2, 6.08, 34.76], [-2.84, 5.49, 33.65], [-1.51, 4.31, 31.47], [-2.83, 5.52, 29.21], [-15.21, 6.11, 28.04], [-1.51, 4.26, 27.0], [-3.86, 0.22, 38.09], [-5.5, 7.83, 35.9], [-2.2, 0.8, 34.76], [-3.87, 0.21, 33.65], [-5.5, 7.83, 31.47], [-3.91, 0.19, 29.27], [-2.2, 0.79, 28.21], [-5.56, 7.89, 27.09], [-6.87, 0.81, 38.09], [-8.5, 8.42, 35.9], [-5.2, 1.39, 34.76], [-6.87, 0.8, 33.65], [-8.51, 8.41, 31.47], [-6.85, 0.77, 29.26], [-5.23, 1.39, 28.13], [-8.49, 8.55, 26.83], [-9.87, 1.39, 38.09], [-8.54, 0.21, 35.9], [-8.2, 1.97, 34.76], [-9.88, 1.38, 33.65], [-8.55, 0.21, 31.47], [-9.91, 1.38, 29.27], [-8.19, 2.0, 28.21], [-8.54, 0.26, 27.19], [-12.87, 1.98, 38.09], [-11.55, 0.8, 35.9], [-11.21, 2.56, 34.76], [-12.88, 1.97, 33.65], [-11.55, 0.79, 31.47], [-12.85, 1.93, 29.24], [-11.19, 2.56, 28.16], [-11.44, 0.81, 26.71], [-1.85, 2.57, 38.09], [-0.53, 1.39, 35.9], [-14.21, 3.15, 34.76], [-1.86, 2.56, 33.65], [-0.53, 1.38, 31.47], [-1.87, 2.58, 29.28], [-14.2, 3.15, 28.17], [-0.55, 1.42, 27.14], [-5.84, 6.08, 38.09], [-4.52, 4.9, 35.9], [-4.17, 6.66, 34.76], [-5.85, 6.07, 33.65], [-4.52, 4.9, 31.47], [-5.84, 6.09, 29.23], [-4.14, 6.69, 28.08], [-4.52, 4.89, 27.05], [-8.84, 6.67, 38.09], [-7.52, 5.49, 35.9], [-7.18, 7.25, 34.76], [-8.85, 6.66, 33.65], [-7.52, 5.48, 31.47], [-8.84, 6.69, 29.22], [-7.24, 7.23, 28.04], [-7.54, 5.41, 27.0], [-11.84, 7.26, 38.09], [-10.52, 6.08, 35.9], [-10.18, 7.84, 34.76], [-11.85, 7.25, 33.65], [-10.52, 6.07, 31.47], [-11.83, 7.24, 29.28], [-10.16, 7.8, 28.07], [-10.56, 6.0, 27.03], [-14.84, 7.84, 38.09], [-13.52, 6.66, 35.9], [-13.18, 8.42, 34.76], [-14.85, 7.83, 33.65], [-13.52, 6.66, 31.47], [-14.87, 7.86, 29.19], [-13.19, 8.42, 28.16], [-13.47, 6.68, 27.07], [-3.82, 8.43, 38.09], [-2.5, 7.25, 35.9], [-13.22, 0.21, 34.76], [-3.83, 8.42, 33.65], [-2.5, 7.24, 31.47], [-3.83, 8.39, 29.26], [-13.21, 0.22, 28.06], [-2.52, 7.35, 26.88]], "largest_force_eV_per_A": 0.066}, "notes_on_the_results": {"warnings": ["The joined cell has rearranged, moving an atom of O in La₂SiO₅ by 1.4 Å, and another search could end elsewhere.", "The crystals have begun to react or mix, and the values include that. These atoms have lost at least half of their shortest bonds to their own crystal, and are bonded to the other: 1 O of La₂SiO₅ (from La to Ti)."]}, "run_times": ["structure search with the learned potential PET-MAD and D3 (280 atoms): 623 s on 16 vCPUs (AMD EPYC).", "r²SCAN+rVV10 potentials and edges of a bulk crystal in our DFT code (32 atoms): 19 s on 16 vCPUs (Intel Xeon).", "HSE06 band edges of a bulk crystal in our DFT code (32 atoms): 12 s on 60 vCPUs (AMD EPYC).", "r²SCAN+rVV10 relaxation of a slab in our DFT code, 5 runs (120 to 280 atoms): 46 to 3,285 s each on 16 vCPUs (AMD EPYC, Intel Xeon).", "r²SCAN+rVV10 single point of a slab in our DFT code, 2 runs (280 atoms): 447 to 539 s each on 60 vCPUs (AMD EPYC).", "r²SCAN+rVV10 single point of a slab in our DFT code, 3 runs (120 to 160 atoms): 47 to 399 s each on 16 vCPUs (AMD EPYC)."]}